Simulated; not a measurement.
{"formula": "La3Ga4Si6", "space_group": "P-3m1", "property": "Bader charges", "method": {"name": "r²SCAN, with Bader's analysis of the density", "program": "our DFT code", "known_error": "In our tests on over 100 crystals, our DFT code's and VASP's mean charges of an element differed by 0.01 e in the median, and by about 0.3 e at most, in perchlorates, where our DFT code's match a calculation with all the electrons."}, "notes": ["Sites are numbered by element in the order of the structure's list, and are given only where an element's atoms differ by 0.05 e or more.", "A Bader charge is not an oxidation state: in a salt it's usually smaller, and in an alloy it also counts how the atoms share the space.", "Our own script averages the atoms' charges, and gives any maximum of the density on a bond between two like atoms of a non-metal or metalloid to those atoms.", "Electrons between the atoms, as in an electride, count as an atom's unless the density has a maximum there."], "structure": {"cell": {"a": 4.235, "c": 18.189}, "sites": [["La", "1a", 0, 0, 0], ["La", "2c", 0, 0, 0.3839], ["Ga", "2d", "1/3", "2/3", 0.1347], ["Ga", "2d", "1/3", "2/3", 0.7537], ["Si", "2d", "1/3", "2/3", 0.2733], ["Si", "2d", "1/3", "2/3", 0.5041], ["Si", "2d", "1/3", "2/3", 0.8934]], "relaxed_in": "r²SCAN", "starting_structure": "a guess, made by putting other elements into another crystal's structure, and relaxing or resizing it with learned potentials"}, "values": {"mean_charges_e": {"La": 1.43, "Ga": 0.16, "Si": -0.82}, "charges_of_unlike_sites_e": {"Si1": -0.83, "Si2": -0.77, "Si3": -0.87}, "mean_basin_volumes_Å3": {"La": 23.0, "Ga": 18.3, "Si": 23.4}}, "ground_state": {"method": "r²SCAN", "program": "our DFT code", "energy_above_hull_meV_per_atom": 103, "magnetic_order": "none"}, "run_times": {"this_property": ["Our DFT code, r²SCAN single point with Bader charges (13 atoms, 441 k-points): 12 s on 16 vCPUs (AMD EPYC)."]}}